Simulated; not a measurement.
{"series": "Paramagnetic Be on a site of a group-IV crystal, at the charge +1, with S = 3/2", "what_changes": "the host or the site, and with them perhaps the atom that holds the spin", "about": "These values are gathered from the members' own records, and the series may have further members that aren't given here. A pair of members is compared in the methods that have both. The methods disagree on it if two put it in opposite orders, each by more than any stated margin, and it's otherwise too close to tell if one is within that margin. Signs are counted likewise. A percentage is null where the mean size is within the margin. Agreement between methods doesn't show that they're right.", "quantities": [{"quantity": "the isotropic hyperfine coupling of ⁹Be, in MHz", "methods_and_checks": ["These are calculated by DFT in VASP, in HSE06, a dielectric-dependent PBE0, r²SCAN and PBEsol, all at HSE06's static structure, with no spin–orbit coupling. Even in the hybrids, a small isotropic part can be off by tens of per cent or more for that reason, as each record's tests on radicals show. Each cell has one k-point. For the same spin density a coupling goes as 1/S. Against measured couplings, HSE06's median error in size was 7% for nuclei other than transition-metal guests' own, which passed our check, and 39% for those, which missed it: d³ and d⁵ ions were too small, and the d⁷ and d⁸ ions of Co, Ni and Cu too large."], "members": [{"member": "Be_C(+1) in 4H-SiC", "note": "on the quasi-cubic site of C; never the lowest charge", "HSE06": -6.51, "DD-PBE0": -6.67, "r²SCAN": -6.77, "PBEsol": -5.43}, {"member": "Be_C(+1) in diamond", "HSE06": 3.04, "DD-PBE0": 2.28, "r²SCAN": 2.94, "PBEsol": 1.14}], "agreement": {"margin": 1.0, "all methods": {"on_each_member's_sign": {"agree": 2, "disagree": 0}, "on_each_pair's_order": {"agree": 1, "disagree": 0}}, "DD-PBE0 against HSE06": {"on_each_member's_sign": {"agree": 2, "disagree": 0}, "on_each_pair's_order": {"agree": 1, "disagree": 0}, "mean_difference": -0.46, "mean_absolute_difference_as_percent_of_the_mean_size": 9.6, "mean_absolute_difference_in_changes_between_members_as_percent_of_their_mean_size": 6.3}, "r²SCAN against HSE06": {"on_each_member's_sign": {"agree": 2, "disagree": 0}, "on_each_pair's_order": {"agree": 1, "disagree": 0}, "mean_difference": -0.18, "mean_absolute_difference_as_percent_of_the_mean_size": 3.8, "mean_absolute_difference_in_changes_between_members_as_percent_of_their_mean_size": 1.7}, "PBEsol against HSE06": {"on_each_member's_sign": {"agree": 2, "disagree": 0}, "on_each_pair's_order": {"agree": 1, "disagree": 0}, "mean_difference": -0.41, "mean_absolute_difference_as_percent_of_the_mean_size": 31.2, "mean_absolute_difference_in_changes_between_members_as_percent_of_their_mean_size": 31.2}}}, {"quantity": "the net spin in the space that is nearer to the guest than to any other atom, in electrons", "methods_and_checks": ["These are calculated by DFT in VASP, in HSE06, a dielectric-dependent PBE0, r²SCAN and PBEsol, all at HSE06's static structure, with no spin–orbit coupling. Even in the hybrids, a small isotropic part can be off by tens of per cent or more for that reason, as each record's tests on radicals show. Each cell has one k-point. For the same spin density a coupling goes as 1/S. Against measured couplings, HSE06's median error in size was 7% for nuclei other than transition-metal guests' own, which passed our check, and 39% for those, which missed it: d³ and d⁵ ions were too small, and the d⁷ and d⁸ ions of Co, Ni and Cu too large."], "members": [{"member": "Be_C(+1) in 4H-SiC", "note": "on the quasi-cubic site of C; never the lowest charge", "HSE06": 0.983, "DD-PBE0": 0.954, "r²SCAN": 0.958, "PBEsol": 0.879}, {"member": "Be_C(+1) in diamond", "HSE06": 0.329, "DD-PBE0": 0.311, "r²SCAN": 0.263, "PBEsol": 0.263}], "agreement": {"margin": 0.02, "all methods": {"on_each_member's_sign": {"agree": 2, "disagree": 0}, "on_each_pair's_order": {"agree": 1, "disagree": 0}}, "DD-PBE0 against HSE06": {"on_each_member's_sign": {"agree": 2, "disagree": 0}, "on_each_pair's_order": {"agree": 1, "disagree": 0}, "mean_difference": -0.0235, "mean_absolute_difference_as_percent_of_the_mean_size": 3.6, "mean_absolute_difference_in_changes_between_members_as_percent_of_their_mean_size": 1.7}, "r²SCAN against HSE06": {"on_each_member's_sign": {"agree": 2, "disagree": 0}, "on_each_pair's_order": {"agree": 1, "disagree": 0}, "mean_difference": -0.0455, "mean_absolute_difference_as_percent_of_the_mean_size": 6.9, "mean_absolute_difference_in_changes_between_members_as_percent_of_their_mean_size": 6.3}, "PBEsol against HSE06": {"on_each_member's_sign": {"agree": 2, "disagree": 0}, "on_each_pair's_order": {"agree": 1, "disagree": 0}, "mean_difference": -0.085, "mean_absolute_difference_as_percent_of_the_mean_size": 13.0, "mean_absolute_difference_in_changes_between_members_as_percent_of_their_mean_size": 5.8}}}]}